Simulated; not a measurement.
{"formula": "K4BaP2S8", "space_group": "Ibam", "property": "band gap", "method": {"name": "HSE06, without phonons or spin–orbit coupling, but for the values that name the coupling", "program": "dft", "known_error": "In our tests on 150 semiconductors to which it gave 1 to 4 eV, HSE06 missed the measured gap by 0.3 eV on average, and was up to about 1 eV too narrow in ionic ones."}, "notes": ["Coordinates of k are in the reciprocal axes of the conventional cell."], "structure": {"cell": {"a": 8.84, "b": 18.279, "c": 9.812}, "sites": [["K", "8g", 0, 0.2469, 0.25], ["K", "8j", 0.1291, 0.4188, 0], ["Ba", "4a", 0, 0, 0.25], ["P", "8j", 0.2131, 0.1319, 0], ["S", "8j", 0.0164, 0.8883, 0], ["S", "8j", 0.2512, 0.2412, 0], ["S", "16k", 0.1909, 0.416, 0.3325]], "relaxed_in": "r²SCAN+rVV10", "starting_structure": "a guess, made by putting other elements into another crystal's structure, and relaxing or resizing it with learned potentials"}, "values": {"band_gap_eV": 3.96, "gap_type": "indirect, but nearly direct", "valence_top_at": "zone-boundary point k = (0, 1, 0)", "conduction_bottom_at": "Γ", "least_direct_gap_eV": 3.98, "least_direct_gap_at": "zone-boundary point k = (0, 1, 0)", "band_gap_with_spin_orbit_eV": 3.96}, "ground_state": {"method": "r²SCAN+rVV10", "program": "dft", "energy_above_hull_meV_per_atom": 0, "band_gap_eV": 3.22, "magnetic_order": "none"}, "notes_on_the_results": {"notes": ["Spin–orbit coupling doesn't change the gap in r²SCAN on this structure, and so is taken not to change HSE06's."]}, "run_times": {"this_property": ["HSE06 single point with band energies (30 atoms, 9 k-points, bands at 5 k-points): 32 s on 32 vCPUs (Intel Xeon).", "r²SCAN single point (30 atoms, 16 k-points): 27 s on 4 vCPUs (Intel Xeon).", "r²SCAN single point (30 atoms, 48 k-points): 13 s on 16 vCPUs (Intel Xeon).", "r²SCAN single point with band energies, 2 runs (30 atoms, 16 k-points): 17 s (bands at 27 k-points) and 65 s (bands at 46 k-points) on 16 vCPUs (Intel Xeon).", "r²SCAN+SOC single point with band energies (30 atoms, 16 k-points, with a search for the band edges over many further k-points): 44 s on 16 vCPUs (Intel Xeon).", "Together these used 56 vCPU-minutes.", "Of these, the runs added for a study of the band edges with spin–orbit coupling (methods run: r²SCAN, r²SCAN+SOC) used 39 vCPU-minutes.", "A calculation may also rest on runs that weren't added for it."]}}